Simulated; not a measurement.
{"material": "amorphous Ge₁₂Sb₁₁Se₅₁.₆S₂₅.₄", "family": "chalcogenide glasses", "design": {"Ge": 12, "As": 0, "Sb": 11, "Si": 0, "Ga": 0, "chalcogens": {"Se": 67, "S": 33}}, "nominal_atomic_percent": {"Ge": 12, "Sb": 11, "Se": 51.59, "S": 25.41}, "method": "One small cell of this glass. Two learned potentials were used, both NEPs fitted to r²SCAN-D3. The second is the first, fitted further with 1,739 structures of Sb with S, Se or Te. The second quenched this cell from the melt, at the density of its own larger glasses. The first's quench, which is also among the runs, only gave the glass's own record its density. r²SCAN-D3 in the DFT code relaxed the atoms without spin, with the volume held, and HSE06 was run on the result. A gap lies between a cell's highest filled and lowest empty levels at Γ. The gap without tail states leaves about four orbitals per hundred atoms out of each band. The formation energy is from the elements' crystals, with no correction. The quench is many orders of magnitude faster than any real melt's, and the glass has no hydrogen or pores, so a deposited film may be denser or lighter. This composition may crystallise or unmix when it is really melted. The potentials' structures are approximate, which can leave the gaps a little too narrow, and the second's haven't been compared with measurements.", "check_against_measurements": "None of these values has been checked against measurements.", "atoms_in_the_cell": {"Ge": 10, "S": 20, "Sb": 8, "Se": 41}, "shows_crystalline_order": false, "formation_energy_ev_per_atom": -0.103, "r2scan_gap_ev": null, "r2scan_gap_without_tail_states_ev": 1.754, "hse06_gap_ev": null, "hse06_gap_without_tail_states_ev": 2.355, "relaxation": {"converged": true, "largest_force_left_ev_per_angstrom": 0.027}, "structure_from_the_learned_potential": {"cubic_cell_side_angstrom": 13.502, "positions_angstrom": {"Ge": [[10.772, 0.55, 3.883], [8.027, 4.994, 8.093], [0.394, 0.539, 9.536], [12.348, 7.527, 3.884], [1.597, 9.177, 3.019], [8.579, 8.52, 8.088], [1.657, 3.356, 12.441], [9.822, 2.58, 6.59], [3.902, 8.936, 0.662], [2.933, 2.65, 1.921]], "S": [[9.775, 1.068, 8.221], [7.493, 3.456, 9.62], [3.003, 4.861, 1.5], [2.117, 1.521, 0.161], [7.01, 10.16, 7.935], [10.844, 12.114, 4.988], [4.736, 8.445, 2.695], [10.075, 4.651, 12.601], [13.418, 13.44, 7.43], [1.614, 2.261, 3.685], [6.101, 5.708, 2.051], [6.919, 4.746, 6.175], [1.053, 7.318, 4.079], [1.673, 8.863, 0.803], [3.621, 9.868, 3.726], [11.541, 2.189, 5.183], [13.215, 3.401, 11.346], [1.282, 5.041, 0.367], [6.728, 4.471, 0.571], [7.283, 6.92, 8.949]], "Sb": [[11.413, 7.952, 13.045], [13.27, 11.718, 12.636], [4.48, 1.488, 10.538], [8.078, 6.948, 2.934], [7.373, 11.132, 4.25], [7.959, 5.921, 12.375], [9.824, 2.678, 10.138], [9.39, 2.687, 0.451]], "Se": [[5.427, 10.681, 11.379], [0.002, 11.257, 7.462], [0.28, 7.147, 9.206], [4.613, 13.285, 2.835], [11.001, 10.482, 12.682], [11.678, 9.477, 2.702], [3.049, 1.353, 6.797], [11.944, 2.296, 0.914], [2.491, 13.229, 10.313], [5.623, 12.973, 4.908], [0.714, 8.033, 11.366], [10.319, 4.74, 7.536], [8.534, 0.877, 3.104], [3.451, 3.831, 10.967], [8.934, 12.179, 6.067], [4.976, 1.95, 7.99], [8.945, 1.048, 11.994], [4.499, 8.645, 10.751], [12.115, 13.245, 10.878], [8.782, 7.844, 0.511], [11.753, 5.642, 2.556], [1.07, 10.315, 10.836], [2.031, 10.953, 6.29], [5.18, 2.03, 2.334], [11.699, 7.707, 6.163], [9.648, 4.909, 3.309], [2.81, 3.192, 5.32], [2.394, 6.269, 8.701], [6.123, 9.438, 6.074], [12.152, 0.209, 1.98], [13.468, 10.831, 3.442], [3.195, 9.71, 7.897], [8.322, 12.332, 1.989], [7.696, 2.776, 5.485], [9.387, 8.071, 5.857], [4.638, 11.108, 0.054], [4.681, 7.27, 12.656], [10.484, 7.189, 10.689], [10.398, 9.201, 9.449], [0.229, 2.908, 9.252], [3.089, 7.563, 6.891]]}}, "structure_relaxed_by_dft": {"cubic_cell_side_angstrom": 13.502, "positions_angstrom": {"Ge": [[10.814, 0.736, 3.779], [7.952, 4.924, 8.114], [0.485, 0.499, 9.315], [12.149, 7.506, 4.325], [1.341, 9.109, 2.975], [8.364, 8.624, 8.136], [1.833, 3.231, 12.627], [9.809, 2.542, 6.63], [3.734, 8.972, 0.538], [2.948, 2.805, 2.37]], "S": [[9.875, 0.998, 8.227], [7.581, 3.518, 9.811], [2.954, 4.973, 1.688], [2.262, 1.589, 0.594], [6.788, 10.152, 7.809], [10.88, 12.32, 4.934], [4.552, 8.636, 2.613], [10.15, 4.775, 12.487], [13.447, 0.035, 7.196], [1.484, 2.241, 4.02], [6.139, 5.979, 1.929], [6.838, 4.551, 6.222], [0.855, 7.25, 4.094], [1.518, 8.641, 0.79], [3.307, 10.015, 3.537], [11.422, 2.453, 5.085], [13.368, 2.914, 11.554], [1.348, 5.011, 0.399], [6.808, 4.7, 0.484], [7.174, 6.855, 8.856]], "Sb": [[11.547, 7.909, 12.965], [0.031, 11.502, 12.222], [4.461, 1.246, 10.557], [8.131, 7.101, 2.851], [7.661, 10.991, 3.714], [8.065, 6.087, 12.255], [9.934, 2.638, 10.118], [9.401, 2.797, 0.395]], "Se": [[5.91, 10.747, 11.983], [13.211, 11.358, 7.348], [0.617, 6.462, 9.523], [4.924, 0.044, 2.394], [11.209, 10.439, 12.827], [11.478, 9.224, 2.793], [3.334, 0.933, 6.762], [11.971, 2.698, 1.023], [2.479, 13.095, 10.279], [5.462, 12.32, 4.293], [0.794, 7.834, 11.438], [10.237, 4.721, 7.505], [8.606, 1.067, 2.915], [3.593, 3.645, 11.126], [8.824, 12.256, 5.68], [5.12, 1.651, 8.041], [9.071, 1.033, 11.957], [5.035, 8.994, 10.742], [12.228, 13.04, 10.586], [8.801, 8.009, 0.441], [11.675, 5.572, 3.011], [0.566, 9.886, 10.27], [1.61, 10.633, 6.21], [5.207, 2.36, 2.894], [11.623, 7.945, 6.557], [9.438, 4.915, 3.267], [2.317, 2.972, 5.9], [2.915, 6.369, 8.991], [6.421, 9.311, 5.781], [12.264, 0.551, 1.905], [13.182, 10.758, 3.29], [3.322, 9.99, 7.682], [8.616, 12.551, 1.735], [7.567, 2.512, 5.717], [9.23, 8.361, 5.946], [3.971, 11.203, 13.245], [4.747, 7.444, 12.52], [10.558, 7.297, 10.557], [9.866, 9.434, 9.777], [0.374, 2.871, 9.403], [3.363, 7.713, 7.135]]}}, "notes_on_the_results": {"why_null": "Values of r2scan_gap_ev and hse06_gap_ev that aren't known to be sound are left out."}, "run_times": ["the first learned potential's quench at 0.5 K/ps in LAMMPS, 4 melts to a run, 4 runs (399 to 401 atoms): 5,650 to 8,356 s each on 4 vCPUs (AMD EPYC).", "the second learned potential's quench at 0.5 K/ps in LAMMPS, 16 melts to a run: 6,845 s on 16 vCPUs (AMD EPYC).", "the second learned potential's quench of small cells in LAMMPS, 6 cells to a run: 101 s on 8 vCPUs (Intel Xeon).", "r²SCAN-D3 relaxation of the atoms in the DFT code, 6 cells to a run: 811 s on 16 vCPUs (Intel Xeon).", "HSE06 single point, 6 cells to a run: 135 s on 16 vCPUs (AMD EPYC).", "r²SCAN-D3 single point, 6 cells to a run: 98 s on 16 vCPUs (Intel Xeon)."]}